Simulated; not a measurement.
{"material": "Im-3m Ra(111) on R-3m Bi₂Te₂Se(0001)", "family": "metals on semiconductors and insulators", "design": {"substrate": "Bi2Te2Se", "film": "Ra", "fit": 1}, "method": "One abrupt interface between two stoichiometric slabs in vacuum, at 0 K, with the film strained to the substrate. Indices are on the axes of each space group's standard setting. Each crystal was relaxed beforehand in r²SCAN+rVV10 in VASP. The learned potential PET-MAD ranked its faces and endings, and with D3 chose the arrangement, and but for magnetic metals and some other magnets set the film's thinning and inner displacements and each slab's far face, which DFT holds as they are. r²SCAN+rVV10 in our DFT code (PAW, 480 eV, dipole correction) relaxed up to 6 Å on each side of the interface, and the same atoms of each slab alone, for up to three pairs of endings. The values are those of the pair with the highest work of separation less the cost of its two cuts, which is the potential's less what the bare slabs gain in DFT. Band edges are those of the unstrained bulk crystals in HSE06, plus any spin–orbit shift, lined up by the atoms' potentials in each slab's middle, and followed to the interface along any field there. The spin–orbit shifts of Bi₂Te₂Se are HSE06's own, on that build. They're how far the whole zone's edges move, against the mean potential, when the coupling is turned on.", "check_against_measurements": {"summary": "The barriers were compared with published measurements on 249 pairs, whatever face was measured and with a pair's two barriers related by its measured gap, and were 0.45 eV off for electrons and 0.53 for holes (root mean square), with the largest misses on wide gaps. Their differences between two substrates under one metal beat predicting none, though for electrons only narrowly without the gaps of over 5 eV, but those between two metals on one substrate didn't: they were 0.44 eV off against 0.38, though 70% of those measured at 0.2 eV or more had the right sign. The works were compared with those of 62 pairs, mostly from liquid drops on ceramics or glass and then raised by 28% (the median by which the solid metals' calculated surface energies exceed their liquids' measured surface tensions), and were 0.76 J/m² too high on average, most of all on nitrides, SiC and diamond, and their differences were worse than predicting none (1.04 against 0.54 J/m²). The dipole is unchecked. Where two metals' barriers were calculated to differ by 0.65 eV or more, the measured difference was typically a third of that, so a ranking of metals is the calculation's, and may not hold in real contacts. The 25 electron barriers that were calculated at 0.6 eV or less, with 1.5 eV or more for holes, were 0.5 eV too low on average. About a fifth of the library was added after this comparison: most of its magnets, ordered alloys and semimetals, every crystal of over 24 atoms, and those with Pr, Nd or a noble gas. Eleven electron barriers with those metals, seven of them Cr's, were then 0.77 eV off, or 0.43 without Cr on BN, which was 2.2 eV too low. Three more were stopped unfinished.", "properties": {"electron barrier": {"bar": "missed, with an error in a change of substrate of 0.63 eV, against a bar of 0.40 and 1.31 for predicting no change", "least_change_taken_as_resolved": "0.65 eV"}, "hole barrier": {"bar": "missed, with an error in a change of substrate of 0.80 eV, against a bar of 0.40 and 1.71 for predicting no change", "least_change_taken_as_resolved": "0.8 eV"}}, "failed": {"a barrier's change between two metals on one substrate": "an error of 0.44 eV, against a bar of 0.40 and 0.38 for predicting no change", "work of separation": "an error in a change of 1.04 J/m², against a bar of 0.45 and 0.54 for predicting no change"}}, "known_limit": "Against measurements of liquid metals on crystals with a gap, this method's works of separation did worse than predicting no change. They are those of ideal, clean faces, and can be many times the measured ones, above all on diamond, SiC and nitrides. Our DFT code often warns that a k-mesh, which is shifted off Γ, lacks the crystal's symmetry. For 107 bulk crystals with that warning, the HSE06 gaps were within 0.1 eV of VASP's. Its effect on the slabs is untested.", "warnings": ["Nothing tests how far the two crystals would react in time, or whether this interface could be grown. Other faces, endings or oxygen contents can give very different values."], "caution": "Some of these results are doubtful; see the notes after them.", "substrate": {"formula": "Bi2Te2Se", "space_group": "R-3m", "lattice_lengths_A": [4.306, 4.306, 30.945], "face": "(0001)", "cells_in_the_ending": 1, "outer_planes_before_relaxing": "Te, Bi at 1.8 Å", "on_the_relaxed_bare_face": "each element's outermost atom lies at a depth of 0.0 Å for Te, 1.8 Å for Bi and 3.6 Å for Se", "hse06_gap_eV": 0.24, "r2scan_rvv10_gap_without_spin_orbit_coupling_eV": 0.54, "spin_orbit_coupling_included": true, "bare_ionisation_energy_eV": 5.41, "bare_electron_affinity_eV": 5.17}, "film": {"formula": "Ra", "space_group": "Im-3m", "lattice_lengths_A": [5.197, 5.197, 5.197], "face": "(111)", "cells_in_the_ending": 1, "outer_planes_before_relaxing": "Ra, Ra at 1.5 Å", "note": "The lattice lengths are the unstrained crystal's, and the bare levels the strained film's.", "bare_work_function_eV": 2.27}, "fit": "1 cell of Ra(111) on 3 of Bi₂Te₂Se(0001), with [1-10] along [10-10], in 48.2 Å² and 53 atoms; the film is strained by +1.5% and +1.5% in the plane and +0.1% along its normal", "values": {"electron_barrier_eV": null, "hole_barrier_eV": null, "work_of_separation_J_per_m2": 0.83, "shortest_distance_across_A": 3.42, "interface_dipole_eV": null}, "standard_errors": {"electron_barrier_eV": null, "hole_barrier_eV": null, "interface_dipole_eV": null}, "definitions": {"electron_barrier_eV": "The substrate's conduction edge less the Fermi level.", "hole_barrier_eV": "The Fermi level less the substrate's valence edge.", "work_of_separation_J_per_m2": "The energy to part the interface into two relaxed slabs, with the film still strained.", "shortest_distance_across_A": "The shortest distance between an atom of the substrate and one of the film.", "interface_dipole_eV": "How far joining raises the film's levels against the substrate's, from where a common vacuum level puts them.", "standard_errors": "Rough allowances for tied endings, a field in a slab, charge in r²SCAN's bands or a semimetal's gap on the k-mesh. They aren't statistical, and leave out the method's own error."}, "search": ["the learned potential PET-MAD, with D3's dispersion, relaxed 32 placings, and has a work of separation of 1.00 J/m² for this one", "Bi₂Te₂Se ends, before relaxing and in one cell of its face, in Te, Bi at 1.8 Å"], "other_endings": [], "bonding": "shortest distance across 3.42 Å (Ra–Te, the film's atom first); contacts within 1.17 times their covalent radii and 0.7 Å of both atoms' shortest: Ra–Te 12.5 per nm² at 3.42–3.68 Å, Ra–Bi 2.1 per nm² at 4.06 Å", "structure": {"cell_A": [[0.0, 7.459, 0.0], [-6.459, -3.729, 0.0], [0.0, 0.0, 53.76]], "symbols": "Te Bi Se Bi Te Te Bi Se Bi Te Te Bi Se Bi Te Te Bi Se Bi Te Te Bi Se Bi Te Te Bi Se Bi Te Te Bi Se Bi Te Te Bi Se Bi Te Te Bi Se Bi Te Ra Ra Ra Ra Ra Ra Ra Ra", "substrate_atoms": 45, "positions_from_the_learned_potential_A": [[-4.3, 0.0, 6.98], [-2.15, 1.25, 8.73], [-4.3, 2.49, 10.58], [-0.0, 0.0, 12.42], [-2.15, 1.24, 14.18], [-4.31, 2.49, 17.28], [-0.0, 0.0, 19.04], [-2.15, 1.24, 20.89], [-4.31, 2.49, 22.73], [-2.15, 3.73, 24.49], [-2.15, 1.24, 27.6], [-4.31, 2.49, 29.35], [-4.35, 0.01, 31.28], [-2.16, 1.24, 32.92], [-4.15, 2.53, 34.87], [-6.45, 3.73, 6.98], [-4.3, -2.48, 8.73], [-6.45, -1.24, 10.58], [-2.15, 3.73, 12.42], [-4.31, -2.49, 14.18], [-6.46, -1.24, 17.28], [-2.15, 3.73, 19.04], [-4.31, -2.49, 20.89], [-0.0, 2.49, 22.73], [-4.31, -0.0, 24.49], [-4.31, -2.49, 27.6], [-0.0, 2.49, 29.35], [-6.46, 3.68, 31.28], [-4.32, -2.49, 33.0], [-0.05, 2.31, 34.9], [-2.14, 3.73, 6.98], [-6.45, 1.25, 8.73], [-2.15, -1.24, 10.58], [-4.31, 0.0, 12.42], [-0.0, 4.97, 14.18], [-2.15, -1.24, 17.28], [-4.31, 0.0, 19.04], [-0.0, 4.97, 20.89], [-2.15, -1.24, 22.73], [-0.0, -0.0, 24.49], [-6.46, 1.24, 27.6], [-2.15, -1.24, 29.35], [-2.14, 3.76, 31.28], [-0.01, 4.96, 33.03], [-2.28, -1.14, 34.87], [-4.13, -2.3, 46.78], [-6.29, 1.44, 45.23], [-2.0, 1.45, 43.85], [-4.15, -2.27, 42.2], [-6.34, 1.42, 41.04], [-2.13, 1.25, 39.03], [-4.3, 4.96, 37.59], [-0.0, 4.98, 37.03]], "relaxed_positions_A": [[-4.3, 0.0, 6.98], [-2.15, 1.25, 8.73], [-4.3, 2.49, 10.58], [0.0, 0.0, 12.42], [-2.15, 1.24, 14.18], [-4.31, 2.49, 17.28], [0.0, 0.0, 19.04], [-2.15, 1.24, 20.89], [-4.31, 2.49, 22.73], [-2.15, 3.73, 24.49], [-2.15, 1.24, 27.6], [-4.31, 2.49, 29.35], [-4.33, 0.01, 31.3], [-2.15, 1.25, 32.91], [-4.18, 2.51, 34.89], [-6.45, 3.73, 6.98], [-4.3, -2.48, 8.73], [-6.45, -1.24, 10.58], [-2.15, 3.73, 12.42], [-4.31, -2.49, 14.18], [-6.46, -1.24, 17.28], [-2.15, 3.73, 19.04], [-4.31, -2.49, 20.89], [0.0, 2.49, 22.73], [-4.31, 0.0, 24.49], [-4.31, -2.49, 27.6], [0.0, 2.49, 29.35], [-6.45, 3.69, 31.31], [-4.32, -2.48, 33.02], [-0.06, 2.35, 34.91], [-2.14, 3.73, 6.98], [-6.45, 1.25, 8.73], [-2.15, -1.24, 10.58], [-4.31, 0.0, 12.42], [0.0, 4.97, 14.18], [-2.15, -1.24, 17.28], [-4.31, 0.0, 19.04], [0.0, 4.97, 20.89], [-2.15, -1.24, 22.73], [0.0, 0.0, 24.49], [-6.46, 1.24, 27.6], [-2.15, -1.24, 29.35], [-2.14, 3.76, 31.31], [-0.0, 4.97, 33.05], [-2.24, -1.14, 34.88], [-4.17, -2.35, 46.82], [-6.33, 1.39, 45.27], [-2.04, 1.4, 43.89], [-4.19, -2.32, 42.24], [-6.36, 1.38, 41.09], [-2.12, 1.28, 39.05], [-4.29, 4.99, 37.61], [0.01, 4.98, 37.11]], "largest_force_eV_per_A": 0.034}, "notes_on_the_results": {"warnings": ["Spin–orbit coupling may close or invert Bi₂Te₂Se's gap, so its edges may be out by a few tenths of an eV.", "The Fermi level has reached r²SCAN's own conduction band, whose carriers hold it back, so the barriers are less sure. The edges are read just behind the relaxed atoms.", "The comparison with measurements had no search of the whole zone, and took every spin–orbit shift from r²SCAN, so it doesn't test how the edges of Bi₂Te₂Se are found here."], "why_null": "Values of electron_barrier_eV, hole_barrier_eV and interface_dipole_eV that aren't known to be sound are left out."}, "run_times": ["structure search with the learned potential PET-MAD and D3 (53 atoms): 126 s on 16 vCPUs (AMD EPYC).", "r²SCAN+rVV10 potentials and edges of a bulk crystal in our DFT code (5 atoms): 8 s on 16 vCPUs (AMD EPYC).", "HSE06 band edges of a bulk crystal in our DFT code (5 atoms): 10 s on 16 vCPUs (AMD EPYC).", "r²SCAN+rVV10 relaxation of a slab in our DFT code, 2 runs (8 to 53 atoms): 51 to 851 s each on 16 vCPUs (AMD EPYC).", "r²SCAN+rVV10 single point of a slab in our DFT code, 2 runs (8 to 53 atoms): 52 to 1,280 s each on 16 vCPUs (AMD EPYC).", "r²SCAN+rVV10 relaxation of a slab in our DFT code (45 atoms): 85 s on 16 vCPUs (Intel Xeon).", "r²SCAN+rVV10 single point of a slab in our DFT code (45 atoms): 71 s on 16 vCPUs (AMD EPYC).", "HSE06 band edges of Bi₂Te₂Se, at listed points and over the zone, in our DFT code (5 atoms): 17 s on 16 vCPUs (Intel Xeon).", "HSE06 band edges of Bi₂Te₂Se over the zone, without and with spin–orbit coupling, each started from r²SCAN, in our DFT code (5 atoms): 172 s on 16 vCPUs (Intel Xeon)."]}